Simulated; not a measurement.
{"material": "amorphous Si₇₉Y₁₅Al₆ oxynitride with 30% N", "family": "silicate, aluminate and oxynitride glasses", "design": {"Al": 6, "Mg": 0, "Sr": 0, "La": 0, "Y": 15, "Sc": 0, "Ta": 0, "Ti": 0, "nitrogen": 30}, "nominal_atomic_percent": {"Si": 29.84, "Y": 5.67, "Al": 2.27, "O": 43.56, "N": 18.67}, "method": "One small cell of this glass, which a learned potential quenched from the melt. r²SCAN in the DFT code relaxed the atoms without spin, in a cell whose volume the potential had set, and HSE06 was run on the result. A gap lies between a cell's highest filled and lowest empty levels at Γ, so tail and defect states count. The formation energy is from the elements' crystals and O₂ and N₂ molecules, with no correction. The quench is many orders of magnitude faster than any real melt's, and the glass has no hydrogen or pores, so a deposited film may be denser or lighter. This composition may crystallise, unmix or lose nitrogen when it is really melted.", "check_against_measurements": "None of these values has been checked against measurements.", "atoms_in_the_cell": {"Al": 2, "N": 15, "O": 36, "Si": 24, "Y": 5}, "shows_crystalline_order": false, "formation_energy_ev_per_atom": -2.429, "r2scan_gap_ev": 3.993, "hse06_gap_ev": 4.965, "relaxation": {"converged": true, "steps": 6, "energy_change_ev": -0.104, "largest_force_left_ev_per_angstrom": 0.032}, "structure_from_the_learned_potential": {"cubic_cell_side_angstrom": 10.216, "positions_angstrom": {"Al": [[8.37, 4.521, 9.924], [9.911, 1.051, 7.516]], "N": [[6.945, 7.646, 2.384], [8.561, 2.341, 7.608], [0.923, 5.95, 4.737], [9.341, 9.011, 1.324], [2.29, 3.532, 5.452], [2.325, 5.026, 9.361], [1.525, 9.766, 0.792], [9.935, 4.641, 8.976], [9.464, 0.613, 9.312], [6.429, 1.165, 9.246], [8.304, 5.668, 1.03], [9.633, 4.618, 6.169], [6.646, 0.155, 1.747], [10.123, 10.101, 6.066], [0.017, 3.47, 3.69]], "O": [[5.986, 3.441, 5.735], [3.28, 9.717, 3.016], [8.14, 2.869, 0.129], [6.058, 5.22, 3.769], [4.867, 4.121, 9.566], [6.723, 7.426, 9.845], [8.411, 5.925, 3.941], [4.257, 6.81, 9.175], [0.709, 7.023, 0.023], [1.218, 7.414, 2.521], [8.505, 9.301, 3.839], [4.316, 4.984, 7.273], [1.326, 1.724, 7.338], [5.658, 8.152, 7.441], [4.912, 9.267, 9.684], [3.417, 4.088, 1.418], [0.802, 6.607, 7.526], [2.057, 1.724, 2.513], [9.881, 1.468, 1.73], [7.434, 9.547, 6.148], [2.255, 9.391, 7.411], [2.207, 2.272, 9.975], [4.904, 1.384, 3.674], [6.382, 7.394, 5.081], [9.198, 7.59, 5.879], [2.651, 0.715, 5.276], [5.733, 2.87, 1.679], [1.755, 8.482, 4.904], [7.536, 4.626, 8.24], [4.847, 9.493, 5.295], [0.899, 3.852, 1.332], [4.082, 0.771, 0.841], [5.608, 5.604, 1.221], [3.86, 1.954, 7.293], [7.493, 2.063, 3.513], [3.435, 6.53, 4.024]], "Si": [[6.234, 1.628, 2.67], [5.676, 0.308, 0.279], [2.732, 0.423, 1.77], [8.075, 1.679, 9.246], [1.979, 7.125, 4.046], [0.803, 4.191, 5.012], [10.027, 0.261, 0.644], [3.901, 5.295, 8.775], [2.546, 2.157, 6.348], [1.551, 9.624, 6.009], [9.019, 4.015, 7.675], [6.922, 6.596, 3.766], [6.075, 8.679, 5.991], [10.171, 6.326, 6.138], [5.431, 7.884, 8.999], [4.002, 0.208, 4.302], [0.642, 2.561, 2.412], [6.924, 6.572, 1.028], [4.99, 4.141, 1.033], [0.857, 5.87, 9.003], [0.686, 8.231, 1.147], [8.858, 9.149, 5.436], [2.218, 3.758, 0.313], [7.866, 9.125, 2.319]], "Y": [[7.753, 3.809, 4.611], [9.949, 5.545, 2.426], [5.852, 3.007, 7.769], [2.924, 0.57, 8.898], [4.322, 4.825, 5.101]]}}, "structure_relaxed_by_dft": {"cubic_cell_side_angstrom": 10.216, "positions_angstrom": {"Al": [[8.375, 4.546, 9.919], [9.905, 1.065, 7.516]], "N": [[6.934, 7.634, 2.39], [8.542, 2.349, 7.598], [0.936, 5.952, 4.73], [9.338, 9.019, 1.327], [2.304, 3.546, 5.462], [2.326, 5.017, 9.372], [1.514, 9.773, 0.794], [9.924, 4.667, 8.955], [9.46, 0.637, 9.317], [6.419, 1.16, 9.257], [8.297, 5.671, 1.049], [9.649, 4.626, 6.172], [6.653, 0.153, 1.762], [10.119, 10.121, 6.053], [0.017, 3.459, 3.695]], "O": [[5.958, 3.461, 5.713], [3.292, 9.72, 3.001], [8.127, 2.892, 0.104], [6.066, 5.224, 3.781], [4.847, 4.088, 9.579], [6.723, 7.412, 9.849], [8.415, 5.945, 3.951], [4.258, 6.799, 9.171], [0.709, 7.046, 10.208], [1.202, 7.409, 2.505], [8.488, 9.269, 3.84], [4.322, 4.956, 7.288], [1.329, 1.736, 7.341], [5.641, 8.195, 7.457], [4.898, 9.246, 9.73], [3.415, 4.038, 1.437], [0.855, 6.6, 7.5], [2.06, 1.721, 2.504], [9.875, 1.471, 1.725], [7.438, 9.553, 6.155], [2.245, 9.389, 7.405], [2.214, 2.269, 9.942], [4.919, 1.376, 3.699], [6.403, 7.377, 5.109], [9.225, 7.602, 5.894], [2.649, 0.711, 5.277], [5.753, 2.859, 1.706], [1.741, 8.486, 4.889], [7.532, 4.62, 8.225], [4.855, 9.476, 5.276], [0.897, 3.837, 1.328], [4.086, 0.797, 0.841], [5.597, 5.582, 1.213], [3.858, 1.936, 7.275], [7.5, 2.042, 3.545], [3.442, 6.567, 3.98]], "Si": [[6.251, 1.618, 2.698], [5.68, 0.303, 0.289], [2.736, 0.427, 1.758], [8.068, 1.693, 9.247], [1.982, 7.134, 4.026], [0.807, 4.192, 5.014], [10.03, 0.27, 0.641], [3.902, 5.274, 8.789], [2.54, 2.167, 6.352], [1.542, 9.634, 6.004], [9.009, 4.022, 7.665], [6.928, 6.594, 3.779], [6.081, 8.678, 5.994], [10.19, 6.327, 6.129], [5.43, 7.883, 9.014], [3.996, 0.202, 4.298], [0.64, 2.556, 2.411], [6.907, 6.561, 1.036], [4.982, 4.109, 1.04], [0.864, 5.87, 8.984], [0.682, 8.23, 1.137], [8.861, 9.152, 5.438], [2.22, 3.736, 0.318], [7.858, 9.106, 2.319]], "Y": [[7.743, 3.812, 4.624], [9.931, 5.537, 2.455], [5.855, 3.036, 7.74], [2.956, 0.578, 8.864], [4.321, 4.854, 5.111]]}}, "run_times": ["a learned potential's quench at 7 K/ps in LAMMPS, 4 melts to a run, 4 runs (397 to 400 atoms): 3,218 to 3,415 s each on 4 vCPUs (Intel Xeon).", "a learned potential's quench of 6 small cells in LAMMPS (82 atoms): 282 s on 4 vCPUs (AMD EPYC).", "r²SCAN relaxation, 6 runs (79 to 82 atoms): 24 to 65 s each on 16 vCPUs (Intel Xeon).", "r²SCAN single point, 6 runs (79 to 82 atoms): 9 to 14 s each on 16 vCPUs (Intel Xeon).", "HSE06 single point, 6 runs (79 to 82 atoms): 27 to 31 s each on 16 vCPUs (Intel Xeon)."]}